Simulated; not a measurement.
{"reaction": "Ir(MeCp) + H2 → IrH2(MeCp)", "what": "Oxidative addition in the gas: the metal inserts into the H–H bond of H2.", "abbreviations": {"MeCp": "methylcyclopentadienyl, C6H7"}, "about": "One reaction of two uncharged molecules in the gas. The first is a precursor for atomic layer or chemical vapour deposition, a fragment of one or the product of its earlier exchanges, and the other a co-reactant, etchant, by-product or radical that it may meet. Such reactions run where doses overlap, and are only analogues of those on a surface. The reaction was listed by rule, so the same pair may react faster in another way, and its molecules may never have been made. Each is taken as a monomer, though some, such as BH3 and many of Al's, dimerise. Formulas show which atoms are joined, and no multiple bonds.", "method": {"program": "PySCF 2.15.1, in Gaussian basis sets with density fitting. Elements beyond Kr have scalar-relativistic core potentials, and lighter ones no relativity.", "search": "The learned potential OrbMol-v2 searched each molecule's shapes, conformers and spins. It sought the path from random guesses with the bonds half made, and by drawing the free molecules together, and followed each saddle down on both sides. Isomers of one complex are taken to interconvert freely.", "structures": "The lowest few forms of each molecule and the lowest path's saddles were relaxed in ωB97X-D3(BJ), in def2-TZVP with def2-SVP on C and H. So were that path's intermediates, and the reactants' complex and the deepest one where the potential binds them by over 34 kJ/mol, in one whole spin. That functional also gave the harmonic vibrations (by finite differences), the dipoles, the Mayer bond orders and the Hirshfeld charges, whose free atoms are spherical, spin-restricted Hartree–Fock ones.", "energies": "Single points on those structures in def2-TZVPD, with no counterpoise correction. ωB97M-V is the main method, and each molecule has the spin that is lowest in it. Open shells are unrestricted, and so is a singlet saddle, pair's complex or molecule with a partly filled d shell, where ωB97X-D3(BJ) finds that lower. Those states were tested for stability only in that functional, from which the others start. The d⁰ molecules of Cr, Ru and Os were tested too, unless a doubt says otherwise, but are taken as open shells only where all four functionals prefer that by 8 kJ/mol or more, since exact exchange favours it. Other singlet molecules are restricted and untested. r²SCAN has no exact exchange, and usually puts barriers too low. Spin–orbit coupling is left out, but for the levels of free O, OH and halogen atoms, which are from separate first-order PBE0 runs in our DFT code.", "CCSD(T)": "On restricted Hartree–Fock orbitals with a frozen core, in def2-TZVPP, plus MP2's change on going to def2-QZVPP. It isn't extrapolated to a complete basis. Transition metals' outer s and p shells, and the d shells of Ga to Br and In to I, are correlated in these valence bases with no counterpoise correction, which overbinds their saddles and complexes (by up to 26 kJ/mol, or 39%, in a few tests in MP2).", "thermal_terms": "Ideal gases at 1 bar, of rigid rotors with unscaled harmonic vibrations, each in one conformer. The entropy of modes under about 100 cm⁻¹ is damped by Grimme's formula. All the methods share these terms.", "rates": "Transition-state theory from the free reactants over each saddle, with Eckart's tunnelling. That is in series with their meeting, as hard spheres 5 Å across, and with the products' parting, by detailed balance with such a meeting (or for a single product, with its falling apart at kT/h). They're forward rates, in the limit of high pressure, with any complex in a steady state. An error of 10 kJ/mol changes one eightfold at 300 °C. The shared entropies' error can be tenfold too, and isn't in the spread."}, "known_errors": ["Against measurements on small molecules, ωB97M-V missed three of our five marks. Its reaction enthalpies are off by 7 kJ/mol on average (8%) in 27 cases with no transition metal, which passed, and by 20 (24%) in 14 with one, which missed. Its 16 rates of abstraction are off threefold on average, which passed. Its 12 other rates are off twentyfold, and their changes between like cases by 106%, which missed. The worst are its only two of transition metals: Ti(NMe2)4 with NH3 is ten million times too slow, for no known reason, and Fe(CO)4 with H2, which changes spin, 20,000 times too fast. Its 20 activation energies are off by 7 kJ/mol (42%), which missed. In that order CCSD(T), which lacks that Ti case, is off by 6%, 16%, elevenfold, eightfold and 21%. Four more cases have no calculated rate. Nearly all the rates are of silanes and germanes, and none is of Mo, W, Ru, Rh or Ir, nor of an exchange between centres, a silylation, an addition to an oxo or a transfer of O.", "In 47 random cases with a rate, most of them small, a separate search from other random starts gave one over ten times higher in 1 (2%), by 300,000 times, and over ten times lower in 2.", "DFT refines only the potential's lowest saddle for a stage, unless that fails. "], "molecules": {"Ir(MeCp)": {"spin": "triplet", "other_spins_over_it_kJ_mol": {"singlet": {"ωB97M-V": 32.2, "PW6B95-D3(BJ)": 19.5, "PBE0-D3(BJ)": 25.1, "r²SCAN-D4": 26.0}}, "charges_e": ["Ir +0.03"], "dipole_D": 0.5, "symmetry_number": 1}, "H2": {"spin": "singlet", "reacting_bonds": ["H–H 0.76 Å, order 1.00"], "dipole_D": 0.0, "symmetry_number": 2}, "IrH2(MeCp)": {"spin": "singlet", "reacting_bonds": ["Ir–H 1.61 Å, order 0.93"], "charges_e": ["Ir +0.06"], "dipole_D": 3.43, "symmetry_number": 1}}, "the_parted_bond_in_the_product": "H–H 2.10 Å, order 0.00", "reaction_enthalpy_at_298_K_kJ_mol": {"ωB97M-V": -263.6, "PW6B95-D3(BJ)": -257.8, "PBE0-D3(BJ)": -264.2, "r²SCAN-D4": -262.5, "CCSD(T)": -276.7, "range": "18.9 kJ/mol, 7% of their mean size", "signs": "agree"}, "of_which_zero_point_kJ_mol": 18.4, "reaction_entropy_at_298_K_J_mol_K": -136.4, "ωB97M-V_reaction_free_energy_at_1_bar_kJ_mol": {"100 °C": -212.7, "200 °C": -198.9, "300 °C": -185.0, "400 °C": -171.1}, "paths": [{"whole_spin": "singlet", "tries": 152, "path": "The lowest that one search found. A lower one may exist.", "another_search": "Those tries were in two searches, of which the other gave a path that DFT didn't confirm whole.", "stages": [{"no_barrier": "On the potential the free reactants can fall together into the product with no barrier. ωB97X-D3(BJ) single points at 18 places on that approach, from +45 to -282 kJ/mol over those molecules in their lowest spins, show none over 4 kJ/mol, though one between two of them wouldn't show, and that functional and basis tend to bind more than ωB97M-V does."}]}, {"whole_spin": "triplet", "tries": 160, "path": "The lowest found, which DFT didn't confirm whole, so it has no rate. A lower one may exist.", "stages": [{"no_saddle_in_DFT": "The potential has one between the reactants' complex and the product. DFT converged no saddle from it.", "electronic_energy_of_the_potentials_saddle_over_the_free_reactants_kJ_mol": {"ωB97M-V": -2.2, "PW6B95-D3(BJ)": -0.5, "PBE0-D3(BJ)": 4.1, "r²SCAN-D4": 10.7, "range": "12.9 kJ/mol, of values near zero", "signs": "differ"}}]}], "rates": {"whole_spin": "singlet", "no_saddle": "The methods enter only by the reaction's free energy, so their agreement says nothing of the rate's error.", "°C": [100, 200, 300, 400], "log10_rate_constant_cm3_per_molecule_and_s": {"hard spheres": [-8.8, -8.8, -8.7, -8.7]}, "ωB97M-V_log10_chance_per_collision": [0.0, 0.0, 0.0, 0.0], "ωB97M-V_limited_at_300_°C_by": "the reactants' meeting, so this is only a ceiling, and the need to line up can make the real rate far lower"}, "doubts": ["A single product has to lose its energy in collisions, so at a reactor's low pressure the rate can be far lower, or the product may fall apart in another way.", "An open 5d shell has strong spin–orbit coupling, which is left out, and can move these energies by tens of kJ/mol.", "Some of these results are doubtful; see the notes after them."], "notes_on_the_results": {"doubts": ["The rate is the singlet path's, which the reactants in their lowest spins can reach only by a change of spin. That crossing wasn't calculated, and can make it far slower."]}, "run_times": ["search over shapes, conformers and spins, with the learned potential OrbMol-v2, 3 runs (2 to 16 atoms): 12 to 100 s each on 4 vCPUs (AMD EPYC, Intel Xeon).", "ωB97X-D3(BJ) relaxations and vibrations, and single points in four functionals, in PySCF, 2 runs (14 to 16 atoms): 1,119 to 3,401 s each on 8 vCPUs (AMD EPYC).", "ωB97X-D3(BJ) relaxations and vibrations, and single points in four functionals, in PySCF (2 atoms): 8 s on 4 vCPUs (AMD EPYC).", "search for a reaction's path, with the learned potential OrbMol-v2, 4 runs (16 atoms): 288 to 511 s each on 16 vCPUs (AMD EPYC, Intel Xeon).", "ωB97X-D3(BJ) saddle search and vibrations, and single points in four functionals, in PySCF, 2 runs (16 atoms): 6,776 to 7,093 s each on 8 vCPUs (AMD EPYC, Intel Xeon).", "ωB97X-D3(BJ) single points along a path, in PySCF (16 atoms): 419 s on 8 vCPUs (AMD EPYC).", "CCSD(T) in a triple-zeta basis, and MP2 in that and a quadruple-zeta one, in PySCF (14 atoms): 14,783 s on 32 vCPUs (AMD EPYC).", "CCSD(T) in a triple-zeta basis, and MP2 in that and a quadruple-zeta one, in PySCF (2 atoms): 4 s on 4 vCPUs (AMD EPYC).", "CCSD(T) in a triple-zeta basis, and MP2 in that and a quadruple-zeta one, in PySCF (16 atoms): 3,545 s on 16 vCPUs (AMD EPYC)."]}